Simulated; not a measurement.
{"material": "P4₂/mnm Ti₂N(210) on P6₃/m Si₃N₄(10-10)", "family": "metals on semiconductors and insulators", "design": {"substrate": "Si3N4", "film": "Ti2N", "fit": 1}, "method": "One abrupt interface between two stoichiometric slabs in vacuum, at 0 K, with the film strained to the substrate. Indices are on the axes of each space group's standard setting. Each crystal was relaxed beforehand in r²SCAN+rVV10 in VASP. The learned potential PET-MAD ranked its faces and endings, and with D3 chose the arrangement, and but for magnetic metals and some other magnets set the film's thinning and inner displacements and each slab's far face, which DFT holds as they are. r²SCAN+rVV10 in our DFT code (PAW, 480 eV, dipole correction) relaxed up to 6 Å on each side of the interface, and the same atoms of each slab alone, for up to three pairs of endings. The values are those of the pair with the highest work of separation less the cost of its two cuts, which is the potential's less what the bare slabs gain in DFT. Band edges are those of the unstrained bulk crystals in HSE06, plus any spin–orbit shift from r²SCAN in VASP, lined up by the atoms' potentials in each slab's middle, and followed to the interface along any field there.", "check_against_measurements": {"summary": "The barriers were compared with published measurements on 249 pairs, whatever face was measured and with a pair's two barriers related by its measured gap, and were 0.45 eV off for electrons and 0.53 for holes (root mean square), with the largest misses on wide gaps. Their differences between two substrates under one metal beat predicting none, though for electrons only narrowly without the gaps of over 5 eV, but those between two metals on one substrate didn't: they were 0.44 eV off against 0.38, though 70% of those measured at 0.2 eV or more had the right sign. The works were compared with those of 62 pairs, mostly from liquid drops on ceramics or glass and then raised by 28% (the median by which the solid metals' calculated surface energies exceed their liquids' measured surface tensions), and were 0.76 J/m² too high on average, most of all on nitrides, SiC and diamond, and their differences were worse than predicting none (1.04 against 0.54 J/m²). The dipole is unchecked. Where two metals' barriers were calculated to differ by 0.65 eV or more, the measured difference was typically a third of that, so a ranking of metals is the calculation's, and may not hold in real contacts. The 25 electron barriers that were calculated at 0.6 eV or less, with 1.5 eV or more for holes, were 0.5 eV too low on average. About a fifth of the library was added after this comparison: most of its magnets, ordered alloys and semimetals, every crystal of over 24 atoms, and those with Pr, Nd or a noble gas. Eleven electron barriers with those metals, seven of them Cr's, were then 0.77 eV off, or 0.43 without Cr on BN, which was 2.2 eV too low. Three more were stopped unfinished.", "properties": {"electron barrier": {"bar": "missed, with an error in a change of substrate of 0.63 eV, against a bar of 0.40 and 1.31 for predicting no change", "least_change_taken_as_resolved": "0.65 eV"}, "hole barrier": {"bar": "missed, with an error in a change of substrate of 0.80 eV, against a bar of 0.40 and 1.71 for predicting no change", "least_change_taken_as_resolved": "0.8 eV"}}, "failed": {"a barrier's change between two metals on one substrate": "an error of 0.44 eV, against a bar of 0.40 and 0.38 for predicting no change", "work of separation": "an error in a change of 1.04 J/m², against a bar of 0.45 and 0.54 for predicting no change"}}, "known_limit": "Against measurements of liquid metals on crystals with a gap, this method's works of separation did worse than predicting no change. They are those of ideal, clean faces, and can be many times the measured ones, above all on diamond, SiC and nitrides.", "warnings": ["Nothing tests how far the two crystals would react in time, or whether this interface could be grown. Other faces, endings or oxygen contents can give very different values."], "caution": "Some of these results are doubtful; see the notes after them.", "substrate": {"formula": "Si3N4", "space_group": "P6_3/m", "lattice_lengths_A": [7.597, 7.597, 2.903], "face": "(10-10)", "cells_in_the_ending": 1, "outer_planes_before_relaxing": "Si, N₃ at 0.6 Å, Si at 1.1 Å, Si at 1.5 Å", "on_the_relaxed_bare_face": "each element's outermost atom lies at a depth of 0.0 Å for N and 0.5 Å for Si", "hse06_gap_eV": 5.79, "r2scan_rvv10_gap_without_spin_orbit_coupling_eV": 4.97, "spin_orbit_coupling_included": false, "bare_ionisation_energy_eV": 8.13, "bare_electron_affinity_eV": 2.34}, "film": {"formula": "Ti2N", "space_group": "P4_2/mnm", "lattice_lengths_A": [4.933, 4.933, 3.024], "face": "(210)", "cells_in_the_ending": 1, "outer_planes_before_relaxing": "Ti₂, TiN at 0.6 Å, Ti at 0.9 Å, N at 1.6 Å", "on_the_relaxed_bare_face": "each element's outermost atom lies at a depth of 0.0 Å for Ti and 0.1 Å for N", "note": "The lattice lengths are the unstrained crystal's, and the bare levels the strained film's.", "bare_work_function_eV": 4.01}, "fit": "2 cells of Ti₂N(210) on 3 of Si₃N₄(10-10), with [001] along [0001], in 66.2 Å² and 198 atoms; the film is strained by +3.3% and −4.0% in the plane and −0.2% along its normal", "values": {"electron_barrier_eV": 3.11, "hole_barrier_eV": 2.68, "work_of_separation_J_per_m2": 3.54, "shortest_distance_across_A": 1.98, "interface_dipole_eV": -1.44}, "standard_errors": {}, "definitions": {"electron_barrier_eV": "The substrate's conduction edge less the Fermi level.", "hole_barrier_eV": "The Fermi level less the substrate's valence edge.", "work_of_separation_J_per_m2": "The energy to part the interface into two relaxed slabs, with the film still strained.", "shortest_distance_across_A": "The shortest distance between an atom of the substrate and one of the film.", "interface_dipole_eV": "How far joining raises the film's levels against the substrate's, from where a common vacuum level puts them."}, "search": ["the learned potential PET-MAD, with D3's dispersion, relaxed 32 placings of 2 pairs of endings, and has a work of separation of 3.85 J/m² for this one", "Si₃N₄ ends, before relaxing and in one cell of its face, in Si, N₃ at 0.6 Å, Si at 1.1 Å, Si at 1.5 Å", "Ti₂N ends, before relaxing and in one cell of its face, in Ti₂, TiN at 0.6 Å, Ti at 0.9 Å, N at 1.6 Å"], "other_endings": ["in the same DFT with Ti₂N ending in N, Ti₂ at 0.8 Å, TiN at 1.2 Å, Ti at 1.6 Å, which ranks 0.45 J/m² behind: electron barrier 3.33 eV, hole barrier 2.46 eV, dipole −1.78 eV and work of separation 3.06 J/m², with a bare work function of 3.89 eV for Ti₂N and N–Si nearest across (its joined cell's furthest atom, of N, moved 1.24 Å; less sure, for states deep in a bare slab's gap and a rearranged joined cell)"], "bonding": "shortest distance across 1.98 Å (Ti–N, the film's atom first); contacts within 1.17 times their covalent radii and 0.7 Å of both atoms' shortest: Ti–N 16.6 per nm² at 1.98–2.66 Å, Ti–Si 13.6 per nm² at 2.47–2.73 Å", "structure": {"cell_A": [[2.903, 0.0, 0.0], [0.0, 22.791, 0.0], [0.0, 0.0, 44.8]], "symbols": "Si N N N Si Si N N Si Si N N N Si Si N N N Si Si N N Si Si N N N Si Si N N N Si Si N N Si Si N N N Si Si N N N Si Si N N Si Si N N N Si Si N N N Si Si N N Si Si N N N Si Si N N N Si Si N N Si Si N N N Si Si N N N Si Si N N Si Si N N N Si Si N N N Si Si N N Si Si N N N Si Si N N N Si Si N N Si Si N N N Si N Ti Ti N Ti Ti N Ti Ti N Ti Ti N Ti Ti N Ti Ti N Ti Ti N Ti Ti N Ti Ti N Ti Ti N Ti Ti N Ti Ti N Ti Ti N Ti Ti N Ti Ti N Ti Ti N Ti Ti N Ti Ti N Ti Ti N Ti Ti N Ti Ti N Ti Ti N Ti Ti N Ti Ti", "substrate_atoms": 126, "positions_from_the_learned_potential_A": [[0.72, 7.37, 6.83], [2.18, 3.79, 6.65], [2.18, 6.57, 6.77], [0.73, 1.39, 6.95], [2.18, 2.33, 7.36], [2.18, 5.01, 7.72], [0.73, 5.27, 8.68], [2.18, 2.35, 9.11], [0.73, 2.41, 10.06], [0.72, 5.4, 10.42], [2.18, 6.23, 10.86], [0.73, 1.01, 11.07], [0.73, 3.8, 11.08], [2.18, 0.22, 11.57], [0.73, 3.58, 12.8], [2.18, 7.6, 13.28], [2.18, 2.78, 13.3], [0.73, 5.17, 13.5], [2.18, 6.0, 13.95], [2.18, 1.38, 14.32], [0.73, 1.41, 15.27], [2.18, 6.19, 15.67], [0.73, 6.22, 16.62], [0.73, 1.59, 17.0], [2.18, 2.43, 17.45], [0.73, 4.82, 17.65], [0.73, 0.0, 17.67], [2.18, 4.01, 18.15], [0.73, 7.38, 19.38], [2.26, 3.77, 19.88], [2.19, 6.58, 19.89], [0.84, 1.35, 20.21], [2.31, 2.2, 20.65], [2.29, 5.17, 20.86], [0.85, 5.22, 21.81], [2.45, 2.48, 22.42], [1.02, 2.58, 23.4], [0.98, 5.44, 23.48], [2.43, 6.22, 23.99], [1.15, 1.35, 24.63], [1.04, 4.0, 24.44], [2.62, 0.82, 25.49], [0.72, 14.96, 6.83], [2.18, 11.39, 6.65], [2.18, 14.16, 6.77], [0.73, 8.99, 6.95], [2.18, 9.93, 7.36], [2.18, 12.61, 7.72], [0.73, 12.87, 8.68], [2.18, 9.95, 9.11], [0.73, 10.01, 10.06], [0.72, 13.0, 10.42], [2.18, 13.83, 10.86], [0.73, 8.61, 11.07], [0.73, 11.4, 11.08], [2.18, 7.81, 11.57], [0.73, 11.18, 12.8], [2.18, 15.19, 13.28], [2.18, 10.37, 13.3], [0.73, 12.77, 13.5], [2.18, 13.6, 13.95], [2.18, 8.97, 14.32], [0.73, 9.0, 15.27], [2.18, 13.79, 15.67], [0.73, 13.82, 16.62], [0.73, 9.19, 17.0], [2.18, 10.03, 17.45], [0.73, 12.42, 17.65], [0.73, 7.6, 17.67], [2.18, 11.61, 18.15], [0.73, 14.98, 19.38], [2.14, 11.42, 19.84], [2.16, 14.18, 19.93], [0.74, 8.98, 20.01], [2.19, 9.81, 20.42], [2.09, 12.76, 20.93], [0.62, 12.75, 21.91], [2.22, 10.0, 22.12], [0.77, 9.93, 23.03], [0.51, 12.6, 23.64], [1.94, 13.42, 24.21], [0.98, 8.5, 23.93], [0.54, 11.05, 24.29], [2.43, 7.87, 24.64], [0.72, 22.56, 6.83], [2.18, 18.99, 6.65], [2.18, 21.76, 6.77], [0.73, 16.58, 6.95], [2.18, 17.53, 7.36], [2.18, 20.2, 7.72], [0.73, 20.47, 8.68], [2.18, 17.54, 9.11], [0.73, 17.6, 10.06], [0.72, 20.59, 10.42], [2.18, 21.43, 10.86], [0.73, 16.21, 11.07], [0.73, 19.0, 11.08], [2.18, 15.41, 11.57], [0.73, 18.78, 12.8], [2.18, 22.79, 13.28], [2.18, 17.97, 13.3], [0.73, 20.36, 13.5], [2.18, 21.2, 13.95], [2.18, 16.57, 14.32], [0.73, 16.6, 15.27], [2.18, 21.39, 15.67], [0.73, 21.41, 16.62], [0.73, 16.79, 17.0], [2.18, 17.62, 17.45], [0.73, 20.01, 17.65], [0.73, 15.19, 17.67], [2.18, 19.21, 18.15], [0.73, 22.58, 19.38], [2.13, 19.0, 19.86], [2.17, 21.76, 19.88], [0.63, 16.57, 20.05], [2.08, 17.4, 20.5], [2.12, 20.37, 20.91], [0.66, 20.4, 21.86], [1.98, 17.55, 22.22], [0.52, 17.54, 23.16], [0.58, 20.4, 23.59], [2.04, 21.14, 24.19], [0.42, 15.96, 23.95], [0.5, 18.8, 24.28], [1.87, 15.13, 24.44], [2.85, 9.28, 38.15], [2.84, 7.44, 37.6], [1.39, 13.52, 37.5], [1.39, 6.09, 37.39], [1.4, 10.09, 37.27], [2.84, 16.12, 36.85], [2.84, 14.03, 36.27], [2.84, 12.02, 35.53], [1.39, 6.74, 35.33], [1.39, 10.6, 35.16], [1.39, 14.5, 34.9], [2.84, 9.25, 34.64], [2.84, 7.21, 34.0], [2.84, 16.57, 33.44], [1.39, 11.37, 33.19], [1.39, 15.23, 32.95], [1.39, 7.62, 32.67], [2.84, 13.88, 32.4], [2.84, 11.81, 31.85], [2.84, 9.75, 31.29], [1.44, 16.0, 31.03], [1.38, 8.43, 30.72], [1.41, 12.26, 30.48], [2.81, 7.1, 30.13], [0.02, 16.47, 29.72], [0.02, 14.47, 28.95], [1.36, 9.35, 28.81], [1.46, 13.08, 28.55], [1.5, 17.07, 28.47], [2.89, 11.71, 28.06], [2.8, 9.74, 27.38], [2.68, 7.55, 27.13], [1.59, 13.54, 26.51], [1.17, 6.24, 26.51], [1.33, 10.01, 25.96], [0.26, 16.01, 26.35], [2.85, 20.68, 38.15], [2.84, 18.84, 37.6], [1.39, 2.12, 37.5], [1.39, 17.48, 37.39], [1.4, 21.48, 37.27], [2.84, 4.72, 36.85], [2.84, 2.63, 36.27], [2.84, 0.63, 35.53], [1.39, 18.14, 35.33], [1.39, 22.0, 35.16], [1.39, 3.11, 34.9], [2.84, 20.65, 34.64], [2.84, 18.61, 34.0], [2.84, 5.18, 33.44], [1.39, 22.77, 33.19], [1.39, 3.84, 32.95], [1.39, 19.01, 32.67], [2.84, 2.48, 32.4], [2.84, 0.42, 31.85], [2.84, 21.15, 31.29], [1.34, 4.67, 31.05], [1.41, 19.84, 30.75], [1.37, 0.76, 30.47], [2.88, 18.46, 30.37], [2.76, 4.99, 29.68], [2.76, 2.91, 29.2], [1.42, 20.43, 28.73], [1.32, 1.6, 28.55], [1.28, 5.26, 28.32], [2.79, 0.26, 27.94], [2.88, 20.85, 27.36], [0.17, 18.81, 26.25], [1.2, 2.61, 26.64], [1.67, 17.43, 26.47], [1.47, 21.37, 26.09], [2.57, 4.98, 25.81]], "relaxed_positions_A": [[0.72, 7.37, 6.83], [2.18, 3.79, 6.65], [2.18, 6.57, 6.77], [0.73, 1.39, 6.95], [2.18, 2.33, 7.36], [2.18, 5.01, 7.72], [0.73, 5.27, 8.68], [2.18, 2.35, 9.11], [0.73, 2.41, 10.06], [0.72, 5.4, 10.42], [2.18, 6.23, 10.86], [0.73, 1.01, 11.07], [0.73, 3.8, 11.08], [2.18, 0.22, 11.57], [0.73, 3.58, 12.8], [2.18, 7.6, 13.28], [2.18, 2.78, 13.3], [0.73, 5.17, 13.5], [2.18, 6.0, 13.95], [2.18, 1.38, 14.32], [0.73, 1.41, 15.27], [2.18, 6.19, 15.67], [0.73, 6.22, 16.62], [0.73, 1.59, 17.0], [2.18, 2.43, 17.45], [0.73, 4.82, 17.65], [0.73, 0.0, 17.67], [2.18, 4.01, 18.15], [0.73, 7.38, 19.38], [2.26, 3.77, 19.87], [2.19, 6.58, 19.88], [0.85, 1.35, 20.18], [2.32, 2.2, 20.64], [2.28, 5.16, 20.87], [0.84, 5.19, 21.81], [2.47, 2.46, 22.4], [1.04, 2.56, 23.39], [0.96, 5.4, 23.5], [2.41, 6.17, 23.99], [1.18, 1.32, 24.59], [1.06, 3.95, 24.44], [2.66, 0.8, 25.48], [0.72, 14.96, 6.83], [2.18, 11.39, 6.65], [2.18, 14.16, 6.77], [0.73, 8.99, 6.95], [2.18, 9.93, 7.36], [2.18, 12.61, 7.72], [0.73, 12.87, 8.68], [2.18, 9.95, 9.11], [0.73, 10.01, 10.06], [0.72, 13.0, 10.42], [2.18, 13.83, 10.86], [0.73, 8.61, 11.07], [0.73, 11.4, 11.08], [2.18, 7.81, 11.57], [0.73, 11.18, 12.8], [2.18, 15.19, 13.28], [2.18, 10.37, 13.3], [0.73, 12.77, 13.5], [2.18, 13.6, 13.95], [2.18, 8.97, 14.32], [0.73, 9.0, 15.27], [2.18, 13.79, 15.67], [0.73, 13.82, 16.62], [0.73, 9.19, 17.0], [2.18, 10.03, 17.45], [0.73, 12.42, 17.65], [0.73, 7.6, 17.67], [2.18, 11.61, 18.15], [0.73, 14.98, 19.38], [2.13, 11.42, 19.84], [2.16, 14.17, 19.92], [0.72, 8.98, 20.02], [2.17, 9.82, 20.44], [2.09, 12.76, 20.94], [0.62, 12.76, 21.92], [2.19, 10.06, 22.13], [0.74, 9.91, 23.04], [0.5, 12.59, 23.67], [1.94, 13.4, 24.22], [0.9, 8.39, 23.74], [0.52, 11.02, 24.33], [2.35, 7.85, 24.54], [0.72, 22.56, 6.83], [2.18, 18.99, 6.65], [2.18, 21.76, 6.77], [0.73, 16.58, 6.95], [2.18, 17.53, 7.36], [2.18, 20.2, 7.72], [0.73, 20.47, 8.68], [2.18, 17.54, 9.11], [0.73, 17.6, 10.06], [0.72, 20.59, 10.42], [2.18, 21.43, 10.86], [0.73, 16.21, 11.07], [0.73, 19.0, 11.08], [2.18, 15.41, 11.57], [0.73, 18.78, 12.8], [2.18, 22.79, 13.28], [2.18, 17.97, 13.3], [0.73, 20.36, 13.5], [2.18, 21.2, 13.95], [2.18, 16.57, 14.32], [0.73, 16.6, 15.27], [2.18, 21.39, 15.67], [0.73, 21.41, 16.62], [0.73, 16.79, 17.0], [2.18, 17.62, 17.45], [0.73, 20.01, 17.65], [0.73, 15.19, 17.67], [2.18, 19.21, 18.15], [0.73, 22.58, 19.38], [2.13, 19.0, 19.85], [2.18, 21.76, 19.87], [0.63, 16.57, 20.03], [2.08, 17.4, 20.5], [2.12, 20.37, 20.91], [0.66, 20.4, 21.86], [1.98, 17.54, 22.21], [0.52, 17.52, 23.16], [0.59, 20.38, 23.6], [2.04, 21.12, 24.18], [0.43, 15.94, 23.95], [0.51, 18.79, 24.27], [1.87, 15.12, 24.51], [2.94, 9.37, 38.18], [2.93, 7.53, 37.63], [1.47, 13.6, 37.52], [1.48, 6.18, 37.42], [1.48, 10.18, 37.3], [2.93, 16.2, 36.87], [2.93, 14.11, 36.3], [2.93, 12.11, 35.56], [1.48, 6.83, 35.36], [1.48, 10.69, 35.19], [1.48, 14.59, 34.92], [2.93, 9.34, 34.67], [2.93, 7.3, 34.03], [2.93, 16.66, 33.46], [1.48, 11.46, 33.22], [1.48, 15.32, 32.97], [1.48, 7.7, 32.7], [2.93, 13.96, 32.43], [2.93, 11.9, 31.87], [2.93, 9.84, 31.32], [1.53, 16.06, 31.04], [1.46, 8.52, 30.74], [1.5, 12.34, 30.52], [2.89, 7.17, 30.21], [0.1, 16.53, 29.75], [0.11, 14.49, 29.0], [1.48, 9.32, 28.78], [1.56, 13.11, 28.58], [1.59, 17.11, 28.47], [2.99, 11.72, 28.15], [2.95, 9.74, 27.38], [2.79, 7.58, 27.04], [1.67, 13.56, 26.56], [1.24, 6.26, 26.49], [1.52, 10.28, 26.04], [0.29, 16.04, 26.38], [2.94, 20.77, 38.18], [2.93, 18.93, 37.63], [1.47, 2.21, 37.52], [1.48, 17.57, 37.42], [1.48, 21.57, 37.3], [2.93, 4.81, 36.87], [2.93, 2.72, 36.3], [2.93, 0.71, 35.56], [1.48, 18.22, 35.36], [1.48, 22.09, 35.19], [1.48, 3.2, 34.92], [2.93, 20.74, 34.67], [2.93, 18.7, 34.03], [2.93, 5.27, 33.46], [1.48, 22.86, 33.22], [1.48, 3.92, 32.97], [1.48, 19.1, 32.7], [2.93, 2.57, 32.43], [2.93, 0.5, 31.87], [2.93, 21.23, 31.32], [1.42, 4.71, 31.05], [1.5, 19.93, 30.77], [1.45, 0.9, 30.47], [2.96, 18.53, 30.4], [2.84, 5.08, 29.71], [2.83, 3.02, 29.12], [1.51, 20.47, 28.71], [1.39, 1.7, 28.5], [1.36, 5.4, 28.36], [2.86, 0.35, 27.95], [2.97, 20.88, 27.36], [0.21, 18.79, 26.26], [1.24, 2.63, 26.6], [1.71, 17.42, 26.43], [1.55, 21.37, 26.09], [2.62, 4.92, 25.88]], "largest_force_eV_per_A": 0.061}, "notes_on_the_results": {"warnings": ["Alone, the slab of Si₃N₄ has states deep in its gap, as a face that isn't fully reconstructed does. Its bare levels, the dipole and the work may therefore be far from a real surface's, and so may the line-up where the crystals hardly bond."]}, "run_times": ["structure search with the learned potential PET-MAD and D3 (198 atoms): 583 s on 16 vCPUs (Intel Xeon).", "r²SCAN+rVV10 potentials and edges of a bulk crystal in our DFT code (14 atoms): 7 s on 16 vCPUs (AMD EPYC).", "HSE06 band edges of a bulk crystal in our DFT code (14 atoms): 12 s on 16 vCPUs (AMD EPYC).", "r²SCAN+rVV10 relaxation of a slab in our DFT code, 5 runs (72 to 198 atoms): 209 to 1,820 s each on 16 vCPUs (AMD EPYC).", "r²SCAN+rVV10 single point of a slab in our DFT code, 2 runs (198 atoms): 303 s each on 60 vCPUs (AMD EPYC, Intel Xeon).", "r²SCAN+rVV10 single point of a slab in our DFT code, 3 runs (72 to 126 atoms): 116 to 136 s each on 16 vCPUs (AMD EPYC, Intel Xeon)."]}